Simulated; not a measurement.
{"material": "amorphous Si₄₃Al₃₄Sc₁₆Ti₇ oxynitride with 16% N", "family": "silicate, aluminate and oxynitride glasses", "design": {"Al": 34, "Mg": 0, "Sr": 0, "La": 0, "Y": 0, "Sc": 16, "Ta": 0, "Ti": 7, "nitrogen": 16}, "nominal_atomic_percent": {"Si": 16.41, "Al": 12.97, "Sc": 6.11, "Ti": 2.67, "O": 51.94, "N": 9.89}, "method": "One small cell of this glass, which a learned potential quenched from the melt. r²SCAN in the DFT code relaxed the atoms without spin, in a cell whose volume the potential had set, and HSE06 was run on the result. A gap lies between a cell's highest filled and lowest empty levels at Γ, so tail and defect states count. The formation energy is from the elements' crystals and O₂ and N₂ molecules, with no correction. The quench is many orders of magnitude faster than any real melt's, and the glass has no hydrogen or pores, so a deposited film may be denser or lighter. This composition may crystallise, unmix or lose nitrogen when it is really melted.", "check_against_measurements": "None of these values has been checked against measurements.", "atoms_in_the_cell": {"Al": 11, "N": 8, "O": 42, "Sc": 5, "Si": 13, "Ti": 2}, "shows_crystalline_order": false, "formation_energy_ev_per_atom": -2.793, "r2scan_gap_ev": 3.17, "hse06_gap_ev": 4.393, "relaxation": {"converged": true, "steps": 5, "energy_change_ev": -0.132, "largest_force_left_ev_per_angstrom": 0.049}, "structure_from_the_learned_potential": {"cubic_cell_side_angstrom": 10.048, "positions_angstrom": {"Al": [[3.761, 7.419, 1.071], [7.264, 7.096, 3.166], [1.902, 2.708, 2.715], [4.393, 1.806, 3.318], [7.047, 0.172, 2.712], [3.536, 0.224, 0.966], [3.925, 3.52, 5.399], [0.049, 6.397, 4.542], [9.318, 3.938, 2.529], [7.952, 5.189, 7.437], [1.301, 5.852, 2.128]], "N": [[8.198, 0.595, 4.138], [6.92, 6.824, 1.393], [5.639, 1.159, 2.025], [9.217, 3.786, 7.745], [0.685, 8.12, 8.448], [6.366, 8.681, 3.627], [4.437, 0.388, 4.51], [8.112, 3.39, 3.822]], "O": [[9.113, 9.183, 6.481], [6.516, 5.503, 3.597], [8.209, 9.844, 1.474], [8.625, 7.498, 4.292], [2.985, 2.856, 4.089], [1.871, 10.013, 0.229], [3.853, 8.861, 2.256], [8.952, 3.793, 0.833], [1.798, 6.576, 3.668], [5.911, 3.425, 0.513], [5.602, 6.974, 7.881], [1.815, 3.5, 6.888], [3.459, 5.277, 5.255], [3.912, 4.582, 7.91], [1.83, 0.847, 7.94], [1.906, 7.018, 0.842], [7.573, 5.662, 9.106], [1.031, 5.45, 8.974], [9.429, 0.642, 9.323], [3.0, 1.492, 2.11], [4.001, 7.749, 4.632], [9.859, 2.155, 5.638], [4.149, 8.781, 9.864], [1.602, 4.185, 1.833], [6.379, 9.978, 6.46], [6.954, 4.599, 6.107], [7.657, 8.504, 9.316], [0.184, 2.358, 3.059], [5.405, 3.277, 4.367], [1.238, 2.567, 9.606], [0.315, 4.847, 5.474], [6.762, 0.879, 9.556], [9.739, 5.619, 2.89], [4.45, 6.074, 0.046], [9.455, 6.916, 0.43], [0.903, 7.245, 5.951], [4.336, 2.13, 6.573], [4.009, 6.142, 2.521], [8.724, 6.699, 7.052], [4.255, 1.497, 9.757], [3.073, 6.965, 7.96], [4.12, 9.643, 7.223]], "Sc": [[3.125, 2.582, 8.256], [5.734, 5.171, 1.465], [2.004, 5.625, 6.902], [5.735, 8.872, 8.293], [2.599, 8.996, 8.389]], "Si": [[0.207, 3.506, 6.426], [8.099, 10.014, 9.953], [6.811, 4.181, 4.55], [0.976, 0.957, 9.328], [9.842, 7.844, 7.039], [4.38, 6.069, 8.445], [9.039, 2.038, 4.236], [4.674, 8.945, 3.739], [3.394, 6.391, 4.037], [4.839, 0.571, 6.125], [7.852, 6.926, 0.034], [5.718, 1.838, 0.469], [0.775, 6.955, 9.617]], "Ti": [[9.982, 3.93, 9.432], [7.792, 9.214, 5.196]]}}, "structure_relaxed_by_dft": {"cubic_cell_side_angstrom": 10.048, "positions_angstrom": {"Al": [[3.754, 7.405, 1.073], [7.269, 7.096, 3.199], [1.897, 2.706, 2.703], [4.372, 1.781, 3.306], [7.037, 0.159, 2.707], [3.549, 0.22, 0.964], [3.946, 3.519, 5.37], [0.056, 6.419, 4.564], [9.3, 3.958, 2.495], [7.929, 5.199, 7.458], [1.305, 5.847, 2.145]], "N": [[8.184, 0.625, 4.124], [6.958, 6.808, 1.422], [5.621, 1.137, 2.014], [9.202, 3.803, 7.752], [0.685, 8.155, 8.474], [6.377, 8.683, 3.64], [4.401, 0.37, 4.505], [8.108, 3.416, 3.812]], "O": [[9.113, 9.182, 6.463], [6.486, 5.512, 3.607], [8.211, 9.846, 1.48], [8.63, 7.497, 4.321], [2.99, 2.849, 4.081], [1.889, 10.002, 0.211], [3.868, 8.839, 2.256], [8.971, 3.842, 0.789], [1.803, 6.579, 3.683], [5.916, 3.425, 0.542], [5.583, 7.005, 7.869], [1.795, 3.502, 6.933], [3.467, 5.263, 5.238], [3.939, 4.59, 7.909], [1.816, 0.824, 7.924], [1.898, 7.01, 0.841], [7.498, 5.672, 9.112], [1.02, 5.462, 8.956], [9.422, 0.62, 9.332], [2.994, 1.486, 2.096], [4.033, 7.722, 4.64], [9.865, 2.185, 5.621], [4.141, 8.773, 9.862], [1.624, 4.193, 1.835], [6.364, 9.985, 6.425], [6.954, 4.612, 6.1], [7.653, 8.497, 9.329], [0.165, 2.378, 3.028], [5.419, 3.261, 4.357], [1.242, 2.515, 9.611], [0.332, 4.876, 5.518], [6.753, 0.861, 9.562], [9.749, 5.619, 2.913], [4.449, 6.076, 0.043], [9.451, 6.867, 0.423], [0.916, 7.269, 5.975], [4.335, 2.126, 6.554], [3.993, 6.128, 2.513], [8.739, 6.695, 7.081], [4.247, 1.513, 9.746], [3.064, 6.959, 7.974], [4.136, 9.663, 7.254]], "Sc": [[3.137, 2.559, 8.237], [5.75, 5.186, 1.473], [2.01, 5.618, 6.899], [5.763, 8.885, 8.28], [2.617, 8.992, 8.38]], "Si": [[0.199, 3.521, 6.433], [8.086, 10.005, 9.967], [6.801, 4.195, 4.546], [0.965, 0.915, 9.317], [9.848, 7.854, 7.056], [4.377, 6.083, 8.446], [9.049, 2.064, 4.22], [4.687, 8.927, 3.742], [3.398, 6.382, 4.033], [4.822, 0.556, 6.11], [7.849, 6.908, 0.037], [5.712, 1.842, 0.468], [0.77, 6.958, 9.618]], "Ti": [[10.019, 3.908, 9.412], [7.813, 9.248, 5.19]]}}, "run_times": ["a learned potential's quench at 7 K/ps in LAMMPS, 4 melts to a run, 4 runs (398 to 401 atoms): 2,852 to 3,949 s each on 4 vCPUs (AMD EPYC, Intel Xeon).", "a learned potential's quench of 6 small cells in LAMMPS (81 atoms): 189 s on 4 vCPUs (AMD EPYC).", "r²SCAN relaxation, 6 runs (79 to 81 atoms): 16 to 123 s each on 16 vCPUs (AMD EPYC, Intel Xeon).", "r²SCAN single point, 6 runs (79 to 81 atoms): 9 to 19 s each on 16 vCPUs (Intel Xeon).", "HSE06 single point, 6 runs (79 to 81 atoms): 12 to 36 s each on 16 vCPUs (AMD EPYC, Intel Xeon)."]}